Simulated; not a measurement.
{"formula": "Mg2RhAu5", "space_group": "Pbam", "property": "plasma frequency and Fermi velocity", "method": {"name": "r²SCAN", "program": "The DFT code and BoltzTraP2 26.3.1", "known_error": "In our tests on 28 metals, its plasma frequencies missed the measured ones by 13% in the median and were mostly too high, most of all in the magnets Fe and FeSn, at 1.7 and 2.6 times the measured."}, "notes": ["BoltzTraP2 interpolated the bands from 924 irreducible k-points. The sums over the Fermi surface are at 300 K, without spin–orbit coupling. The plasma frequency is Drude's, unscreened. All electrons are taken to have one mean free path λ, which isn't calculated. Correlations that make electrons heavier are left out."], "values": {"plasma_frequency_eV": 4.01, "rms_fermi_velocity_1e5_m_per_s": 6.93, "resistivity_times_mean_free_path_1e-16_ohm_m2": 24.4, "lowest_plasma_frequency_eV": 3.72, "highest_plasma_frequency_eV": 4.36, "resistivity_times_mean_free_path_along_best_axis_1e-16_ohm_m2": 20.0, "resistivity_times_mean_free_path_along_worst_axis_1e-16_ohm_m2": 28.7}, "structure": {"cell": {"a": 5.763, "b": 11.462, "c": 4.007}, "sites": [["Mg", "4g", 0.2365, 0.1186, 0], ["Rh", "2b", 0, 0, 0.5], ["Au", "2d", 0, 0.5, 0.5], ["Au", "4g", 0.2488, 0.8765, 0], ["Au", "4h", -0.0042, 0.2484, 0.5]], "relaxed_in": "r²SCAN", "starting_structure": "a guess, made by putting other elements into another crystal's structure, and relaxing or resizing it with learned potentials"}, "ground_state": {"method": "r²SCAN", "program": "dft", "energy_above_hull_meV_per_atom": 0, "magnetic_order": "none"}, "notes_on_the_results": {"notes": ["The plasma frequency is 4.36 eV along c, 3.93 along b and 3.72 along a, with a root mean square of 4.01. On their own k-mesh, these sums have 0.21 states per eV and atom at the Fermi level.", "The resistivity times λ is 20.0 × 10⁻¹⁶ Ω m² along c, 26.1 along b and 28.7 along a, with a harmonic mean of 24.4."]}, "run_times": {"this_property": ["r²SCAN single point with band energies, 8 runs (16 atoms, 180 k-points): from 16 s (bands at 64 k-points) to 50 s (bands at 320 k-points) on 16 vCPUs (AMD EPYC), summing to 4.3 min.", "BoltzTraP2, band interpolation and Boltzmann transport, 4 runs (16 atoms, 7 bands): from 5 s (64 irreducible k-points) to 12 s (924 irreducible k-points) on 4 vCPUs (AMD EPYC), summing to 30 s.", "Together these used 72 vCPU-minutes."]}}